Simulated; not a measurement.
{"formula": "AuCrS4", "space_group": "P2/m", "property": "orbital make-up of the electronic states", "method": {"name": "r²SCAN, with Löwdin's projections of the states", "program": "our DFT code", "known_error": "In our tests on 61 crystals, our DFT code and VASP agreed within 0.05 eV on a centre and 1 point on a share nine times in ten, but another choice of orbitals often changes a share by 10 to 60% of itself, and typically moves a centre by 0.1 eV, or by 0.3 for an early metal's d and 0.7 for a metal's p."}, "notes": ["Our DFT code projects the states on free atoms' orbitals, made orthogonal by Löwdin's method, and our own script averages over energy, so counts and shares are approximate.", "A shell's centre is the mean energy of the middle 80% of its filled states, over all its element's atoms, and its marks are the means around their 10% and 90% points. Its count includes its share of the bonds, so a formally empty shell has one too.", "Energies are from the valence-band top, and states are counted down to −12 eV, or −17 for Cr 3d and S 3p. A shell may have gaps between its marks, so its centre is a mean and needn't be a level. Weight in a distant band can pull a mark far out, and the centre too.", "The shares of the highest filled and the lowest empty state are means over any states that are degenerate with them. Those within 0.3 eV can differ, since a flatter band nearby can outweigh that state.", "The rest of the states lies in shells that aren't named, such as most elements' outer s, or in no orbital, as between the atoms. Most metals' empty p shells aren't projected on, so their neighbours' counts and shares take in part of that weight.", "These states are calculated without spin–orbit coupling, which would split Au 5d.", "The remaining notes are on the crystal's structure and ground state.", "r²SCAN can choose the wrong magnetic order, or give one to a crystal that really has none."], "caution": "The crystal's structure or ground state is in some doubt; see the notes after the results.", "values": {"filled_shells": {"Au 5d": {"electrons_per_atom": 9.1, "centre_eV": -5.08, "lower_mark_eV": -7.0, "upper_mark_eV": -2.9}, "Cr 3d": {"electrons_per_atom": 4.7, "centre_eV": -2.67, "lower_mark_eV": -6.0, "upper_mark_eV": -1.3}, "S 3p": {"electrons_per_atom": 4.5, "centre_eV": -3.76, "lower_mark_eV": -6.9, "upper_mark_eV": -1.4}}, "shares_within_0.3_eV_of_the_valence_band_top_percent": {"S 3p": 89, "Cr 3d": 4, "Au 5d": 4, "the rest": 3}, "shares_within_0.3_eV_of_the_conduction_band_bottom_percent": {"S 3p": 53, "Au 5d": 21, "Cr 3d": 17, "the rest": 9}, "shares_of_the_highest_filled_state_percent": {"S 3p": 93, "Au 5d": 4, "the rest": 2}, "shares_of_the_lowest_empty_state_percent": {"S 3p": 54, "Au 5d": 21, "Cr 3d": 16, "the rest": 10}}, "structure": {"cell": {"a": 4.74, "b": 3.534, "c": 6.994, "beta": 91.5}, "sites": [["Au", "1a", 0, 0, 0], ["Cr", "1f", 0, 0.5, 0.5], ["S", "2m", 0.3203, 0, 0.4095], ["S", "2n", 0.1964, 0.5, 0.8207]], "relaxed_in": "r²SCAN", "starting_structure": "a guess, made by putting other elements into another crystal's structure, and relaxing or resizing it with learned potentials"}, "ground_state": {"method": "r²SCAN", "program": "our DFT code", "energy_above_hull_meV_per_atom": 53, "magnetic_order": "antiferromagnetic"}, "notes_on_the_results": {"notes": ["The remaining notes are on the crystal's structure and ground state.", "Calculated moments can open a gap as narrow as this crystal's in one that is really a metal, as r²SCAN's do in TaSe₂, though a real gap may also be wider."]}, "run_times": {"this_property": ["Our DFT code, r²SCAN single point with density of states (12 atoms, 128 k-points, 784-point k-mesh for the density of states, spin-polarised): 32 s on 16 vCPUs (AMD EPYC)."]}}